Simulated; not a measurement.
{"series": "On metals with an adatom, a metal atom takes 3 PF₃", "what_changes": "the surface", "about": "These values are gathered from the members' own records, and the series may have further members that aren't given here. A pair of members is compared in the methods that have both. The methods disagree on it if two put it in opposite orders, each by more than any stated margin, and it's otherwise too close to tell if one is within that margin. Signs are counted likewise. A percentage is null where the mean size is within the margin. Agreement between methods doesn't show that they're right.", "quantities": [{"quantity": "the energy to take up the last ligand, in eV", "methods_and_checks": ["A model of a step in thermal atomic layer etching. Materials and reagents are varied systematically, so this pair needn't be a known or workable etch. Each value is the energy of its equation's right side less the left, so a large positive one is a very unfavourable step. What isn't in square brackets is a gas. Each gas is the one written molecule, though some would condense or form dimers, as those of Al and Ga do strongly. Plane-wave PAW DFT, with no zero-point terms. Learned potentials proposed the structures, r²SCAN+rVV10 converged them, and any other method is a single point on those. RPBE has no dispersion term, so can put a state that dispersion binds, as it does a large adsorbed molecule, far too high. This sort of step hasn't been checked against measurements on surfaces."], "members": [{"member": "Co(0001) with an adatom", "note": "[Co with 2 PF₃] + PF₃ → [Co with 3 PF₃]. By a learned potential, the surface with 3 PF₃ on its Co atom is metastable by about 1.4 eV.", "r²SCAN+rVV10": -1.95, "rev-vdW-DF2": -1.63, "RPBE": -0.76}, {"member": "Ni(111) with an adatom", "note": "[Ni with 2 PF₃] + PF₃ → [Ni with 3 PF₃]. By a learned potential, the surface with 3 PF₃ on its Ni atom is metastable by about 0.9 eV.", "r²SCAN+rVV10": -1.62, "rev-vdW-DF2": -1.04, "RPBE": -0.23}], "agreement": {"margin": 0.03, "rev-vdW-DF2 against r²SCAN+rVV10": {"on_each_member's_sign": {"agree": 2, "disagree": 0}, "on_each_pair's_order": {"agree": 1, "disagree": 0}, "mean_difference": 0.45, "mean_absolute_difference_as_percent_of_the_mean_size": 25.2, "mean_absolute_difference_in_changes_between_members_as_percent_of_their_mean_size": 78.8}, "RPBE against r²SCAN+rVV10": {"on_each_member's_sign": {"agree": 2, "disagree": 0}, "on_each_pair's_order": {"agree": 1, "disagree": 0}, "mean_difference": 1.29, "mean_absolute_difference_as_percent_of_the_mean_size": 72.3, "mean_absolute_difference_in_changes_between_members_as_percent_of_their_mean_size": 60.6}}}, {"quantity": "the energy for the atom to leave with its ligands, in eV", "methods_and_checks": ["A model of a step in thermal atomic layer etching. Materials and reagents are varied systematically, so this pair needn't be a known or workable etch. Each value is the energy of its equation's right side less the left, so a large positive one is a very unfavourable step. What isn't in square brackets is a gas. Each gas is the one written molecule, though some would condense or form dimers, as those of Al and Ga do strongly. Plane-wave PAW DFT, with no zero-point terms. Learned potentials proposed the structures, r²SCAN+rVV10 converged them, and any other method is a single point on those. RPBE has no dispersion term, so can put a state that dispersion binds, as it does a large adsorbed molecule, far too high. This sort of step hasn't been checked against measurements on surfaces."], "members": [{"member": "Co(0001) with an adatom", "note": "[Co with 3 PF₃] → [flat surface] + Co(PF₃)₃. By a learned potential, the surface with 3 PF₃ on its Co atom is metastable by about 1.4 eV.", "r²SCAN+rVV10": 4.18, "rev-vdW-DF2": 3.52, "RPBE": 1.78}, {"member": "Ni(111) with an adatom", "note": "[Ni with 3 PF₃] → [flat surface] + Ni(PF₃)₃. By a learned potential, the surface with 3 PF₃ on its Ni atom is metastable by about 0.9 eV.", "r²SCAN+rVV10": 3.1, "rev-vdW-DF2": 2.29, "RPBE": 0.5}], "agreement": {"margin": 0.03, "rev-vdW-DF2 against r²SCAN+rVV10": {"on_each_member's_sign": {"agree": 2, "disagree": 0}, "on_each_pair's_order": {"agree": 1, "disagree": 0}, "mean_difference": -0.735, "mean_absolute_difference_as_percent_of_the_mean_size": 20.2, "mean_absolute_difference_in_changes_between_members_as_percent_of_their_mean_size": 13.9}, "RPBE against r²SCAN+rVV10": {"on_each_member's_sign": {"agree": 2, "disagree": 0}, "on_each_pair's_order": {"agree": 1, "disagree": 0}, "mean_difference": -2.5, "mean_absolute_difference_as_percent_of_the_mean_size": 68.7, "mean_absolute_difference_in_changes_between_members_as_percent_of_their_mean_size": 18.5}}}, {"quantity": "the energy of the whole removal from this site, in eV", "methods_and_checks": ["A model of a step in thermal atomic layer etching. Materials and reagents are varied systematically, so this pair needn't be a known or workable etch. Each value is the energy of its equation's right side less the left, so a large positive one is a very unfavourable step. What isn't in square brackets is a gas. Each gas is the one written molecule, though some would condense or form dimers, as those of Al and Ga do strongly. Plane-wave PAW DFT, with no zero-point terms. Learned potentials proposed the structures, r²SCAN+rVV10 converged them, and any other method is a single point on those. RPBE has no dispersion term, so can put a state that dispersion binds, as it does a large adsorbed molecule, far too high. This sort of step hasn't been checked against measurements on surfaces."], "members": [{"member": "Co(0001) with an adatom", "note": "[surface] + 3 PF₃ → [flat surface] + Co(PF₃)₃.", "r²SCAN+rVV10": -0.66, "rev-vdW-DF2": -0.47, "RPBE": -0.19}, {"member": "Ni(111) with an adatom", "note": "[surface] + 3 PF₃ → [flat surface] + Ni(PF₃)₃.", "r²SCAN+rVV10": -2.05, "rev-vdW-DF2": -1.56, "RPBE": -1.37}], "agreement": {"margin": 0.03, "rev-vdW-DF2 against r²SCAN+rVV10": {"on_each_member's_sign": {"agree": 2, "disagree": 0}, "on_each_pair's_order": {"agree": 1, "disagree": 0}, "mean_difference": 0.34, "mean_absolute_difference_as_percent_of_the_mean_size": 25.1, "mean_absolute_difference_in_changes_between_members_as_percent_of_their_mean_size": 21.6}, "RPBE against r²SCAN+rVV10": {"on_each_member's_sign": {"agree": 2, "disagree": 0}, "on_each_pair's_order": {"agree": 1, "disagree": 0}, "mean_difference": 0.575, "mean_absolute_difference_as_percent_of_the_mean_size": 42.4, "mean_absolute_difference_in_changes_between_members_as_percent_of_their_mean_size": 15.1}}}, {"quantity": "the energy of the whole removal from the bulk crystal, in eV", "methods_and_checks": ["A model of a step in thermal atomic layer etching. Materials and reagents are varied systematically, so this pair needn't be a known or workable etch. Each value is the energy of its equation's right side less the left, so a large positive one is a very unfavourable step. What isn't in square brackets is a gas. Each gas is the one written molecule, though some would condense or form dimers, as those of Al and Ga do strongly. Plane-wave PAW DFT, with no zero-point terms. Learned potentials proposed the structures, r²SCAN+rVV10 converged them, and any other method is a single point on those. RPBE has no dispersion term, so can put a state that dispersion binds, as it does a large adsorbed molecule, far too high. This sort of step hasn't been checked against measurements on surfaces."], "members": [{"member": "Co(0001) with an adatom", "note": "[Co's share of the crystal] + 3 PF₃ → Co(PF₃)₃. It doesn't depend on the face.", "r²SCAN+rVV10": 0.2, "rev-vdW-DF2": 0.6, "RPBE": 0.65}, {"member": "Ni(111) with an adatom", "note": "[Ni's share of the crystal] + 3 PF₃ → Ni(PF₃)₃. It doesn't depend on the face.", "r²SCAN+rVV10": -0.75, "rev-vdW-DF2": -0.42, "RPBE": -0.37}], "agreement": {"margin": 0.03, "rev-vdW-DF2 against r²SCAN+rVV10": {"on_each_member's_sign": {"agree": 2, "disagree": 0}, "on_each_pair's_order": {"agree": 1, "disagree": 0}, "mean_difference": 0.365, "mean_absolute_difference_as_percent_of_the_mean_size": 76.8, "mean_absolute_difference_in_changes_between_members_as_percent_of_their_mean_size": 7.4}, "RPBE against r²SCAN+rVV10": {"on_each_member's_sign": {"agree": 2, "disagree": 0}, "on_each_pair's_order": {"agree": 1, "disagree": 0}, "mean_difference": 0.415, "mean_absolute_difference_as_percent_of_the_mean_size": 87.4, "mean_absolute_difference_in_changes_between_members_as_percent_of_their_mean_size": 7.4}}}]}